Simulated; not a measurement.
{"material": "amorphous Mg₄₆Si₂₉Al₁₄Ta₁₁ oxide", "family": "silicate, aluminate and oxynitride glasses", "design": {"Al": 14, "Mg": 46, "Sr": 0, "La": 0, "Y": 0, "Sc": 0, "Ta": 11, "Ti": 0, "nitrogen": 0}, "nominal_atomic_percent": {"Mg": 18.22, "Si": 11.48, "Al": 5.54, "Ta": 4.36, "O": 60.4}, "method": "One small cell of this glass, which a learned potential quenched from the melt. r²SCAN in the DFT code relaxed the atoms without spin, in a cell whose volume the potential had set, and HSE06 was run on the result. A gap lies between a cell's highest filled and lowest empty levels at Γ, so tail and defect states count. The formation energy is from the elements' crystals and O₂ and N₂ molecules, with no correction. The quench is many orders of magnitude faster than any real melt's, and the glass has no hydrogen or pores, so a deposited film may be denser or lighter. This composition may crystallise or unmix when it is really melted.", "check_against_measurements": "None of these values has been checked against measurements.", "atoms_in_the_cell": {"Al": 5, "Mg": 14, "O": 47, "Si": 9, "Ta": 3}, "shows_crystalline_order": false, "formation_energy_ev_per_atom": -2.946, "r2scan_gap_ev": 4.294, "hse06_gap_ev": 5.442, "relaxation": {"converged": true, "steps": 7, "energy_change_ev": -0.097, "largest_force_left_ev_per_angstrom": 0.042}, "structure_from_the_learned_potential": {"cubic_cell_side_angstrom": 9.9, "positions_angstrom": {"Al": [[7.559, 1.683, 7.743], [7.151, 4.905, 7.904], [1.934, 7.191, 3.303], [0.454, 1.118, 9.243], [8.318, 9.68, 5.115]], "Mg": [[1.36, 9.87, 3.544], [6.091, 7.005, 5.727], [6.388, 9.332, 0.294], [4.274, 5.22, 4.185], [9.162, 6.668, 5.772], [5.498, 9.742, 3.659], [2.443, 5.472, 6.519], [0.147, 5.806, 8.451], [5.741, 9.729, 7.172], [5.799, 2.425, 9.679], [9.804, 8.535, 0.856], [2.033, 2.637, 1.903], [5.673, 2.773, 2.568], [0.498, 1.49, 6.284]], "O": [[1.794, 4.791, 8.272], [1.297, 2.603, 0.03], [3.618, 0.335, 9.432], [7.37, 0.241, 3.431], [4.94, 4.573, 2.274], [4.88, 1.702, 4.035], [4.397, 2.113, 1.216], [7.074, 2.008, 1.303], [4.416, 6.155, 0.036], [9.528, 0.861, 4.169], [7.415, 3.285, 3.447], [0.717, 3.418, 5.833], [2.666, 8.498, 4.266], [8.578, 5.493, 7.239], [9.505, 6.354, 0.312], [4.94, 9.463, 1.727], [6.252, 5.502, 4.478], [0.663, 9.113, 8.893], [2.121, 1.144, 5.033], [3.64, 2.925, 8.735], [4.234, 1.277, 6.866], [2.672, 8.744, 6.944], [6.819, 3.259, 8.154], [0.835, 7.024, 7.078], [7.751, 8.088, 0.937], [0.089, 9.39, 6.252], [1.767, 1.259, 7.837], [5.658, 8.207, 8.643], [2.692, 4.437, 0.859], [6.951, 5.894, 9.55], [8.92, 5.212, 4.337], [2.524, 3.467, 3.646], [7.324, 0.75, 6.258], [6.439, 0.793, 8.789], [9.5, 0.73, 1.051], [2.423, 0.679, 1.993], [5.714, 5.878, 7.465], [7.613, 5.648, 2.143], [0.088, 3.04, 2.677], [5.01, 8.845, 5.478], [0.75, 8.166, 2.556], [7.788, 7.99, 5.361], [9.228, 1.702, 8.055], [1.476, 5.878, 4.442], [3.731, 4.031, 5.816], [3.83, 6.636, 5.663], [3.286, 6.435, 2.495]], "Si": [[3.308, 1.373, 8.209], [3.899, 5.415, 1.405], [8.0, 6.496, 0.844], [3.487, 8.221, 5.621], [3.812, 0.594, 1.174], [5.556, 6.649, 8.906], [1.043, 8.635, 7.34], [2.313, 3.719, 9.323], [7.476, 4.909, 3.599]], "Ta": [[3.548, 2.277, 5.181], [0.706, 4.114, 4.175], [8.487, 1.577, 2.516]]}}, "structure_relaxed_by_dft": {"cubic_cell_side_angstrom": 9.9, "positions_angstrom": {"Al": [[7.561, 1.676, 7.754], [7.152, 4.886, 7.886], [1.916, 7.188, 3.313], [0.455, 1.125, 9.233], [8.294, 9.688, 5.095]], "Mg": [[1.341, 9.874, 3.569], [6.093, 7.001, 5.713], [6.375, 9.312, 0.3], [4.273, 5.218, 4.182], [9.159, 6.666, 5.777], [5.491, 9.745, 3.637], [2.448, 5.471, 6.512], [0.146, 5.776, 8.454], [5.749, 9.73, 7.18], [5.777, 2.417, 9.678], [9.788, 8.525, 0.868], [2.038, 2.628, 1.911], [5.678, 2.795, 2.56], [0.481, 1.461, 6.266]], "O": [[1.795, 4.749, 8.253], [1.314, 2.59, 0.046], [3.626, 0.356, 9.436], [7.364, 0.26, 3.409], [4.946, 4.59, 2.264], [4.866, 1.713, 4.017], [4.372, 2.132, 1.227], [7.072, 2.026, 1.307], [4.429, 6.179, 0.042], [9.51, 0.875, 4.195], [7.412, 3.288, 3.463], [0.643, 3.408, 5.79], [2.652, 8.489, 4.281], [8.581, 5.47, 7.228], [9.516, 6.369, 0.302], [4.932, 9.481, 1.722], [6.267, 5.507, 4.462], [0.679, 9.131, 8.908], [2.119, 1.163, 5.048], [3.658, 2.916, 8.733], [4.254, 1.274, 6.869], [2.689, 8.744, 6.956], [6.821, 3.249, 8.182], [0.851, 7.019, 7.105], [7.747, 8.081, 0.939], [0.101, 9.371, 6.272], [1.774, 1.304, 7.82], [5.669, 8.199, 8.633], [2.7, 4.443, 0.845], [6.968, 5.895, 9.53], [8.937, 5.234, 4.31], [2.535, 3.444, 3.651], [7.323, 0.748, 6.268], [6.445, 0.784, 8.803], [9.487, 0.735, 1.064], [2.416, 0.666, 2.005], [5.72, 5.872, 7.464], [7.626, 5.628, 2.127], [0.078, 3.035, 2.674], [5.011, 8.854, 5.473], [0.725, 8.165, 2.579], [7.781, 7.992, 5.358], [9.233, 1.715, 8.049], [1.496, 5.874, 4.48], [3.693, 4.026, 5.813], [3.847, 6.645, 5.671], [3.266, 6.42, 2.505]], "Si": [[3.312, 1.37, 8.198], [3.897, 5.427, 1.399], [8.006, 6.495, 0.835], [3.493, 8.228, 5.629], [3.802, 0.611, 1.182], [5.576, 6.646, 8.896], [1.053, 8.633, 7.355], [2.328, 3.701, 9.32], [7.5, 4.912, 3.59]], "Ta": [[3.561, 2.265, 5.189], [0.72, 4.112, 4.158], [8.477, 1.606, 2.507]]}}, "run_times": ["a learned potential's quench at 7 K/ps in LAMMPS, 4 melts to a run, 4 runs (401 to 402 atoms): 3,930 to 5,103 s each on 4 vCPUs (AMD EPYC).", "a learned potential's quench of 6 small cells in LAMMPS (81 atoms): 215 s on 4 vCPUs (AMD EPYC).", "r²SCAN relaxation, 6 runs (78 to 81 atoms): 39 to 96 s each on 16 vCPUs (AMD EPYC, Intel Xeon).", "r²SCAN single point, 6 runs (78 to 81 atoms): 6 to 15 s each on 16 vCPUs (AMD EPYC, Intel Xeon).", "HSE06 single point, 6 runs (78 to 81 atoms): 14 to 26 s each on 16 vCPUs (AMD EPYC, Intel Xeon)."]}